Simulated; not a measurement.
{"reaction": "Nb(N(CH3)2)5 + CH3CH(CH3)OH → Nb(CH3CH(CH3)O)(N(CH3)2)4 + HN(CH3)2", "what": "Protolysis in the gas: the CH3CH(CH3)O of CH3CH(CH3)OH takes the place of N(CH3)2 on Nb, and that leaves with its H.", "abbreviations": {"CH3CH(CH3)O": "isopropoxide"}, "about": "One reaction of two uncharged molecules in the gas. The first is a precursor for atomic layer or chemical vapour deposition, a fragment of one or the product of its earlier exchanges, and the other a co-reactant, etchant, by-product or radical that it may meet. Such reactions run where doses overlap, and are only analogues of those on a surface. The reaction was listed by rule, so the same pair may react faster in another way, and its molecules may never have been made. Each is taken as a monomer, though some, such as BH3 and many of Al's, dimerise. Formulas show which atoms are joined, and no multiple bonds.", "method": {"program": "PySCF 2.15.1, in Gaussian basis sets with density fitting. Elements beyond Kr have scalar-relativistic core potentials, and lighter ones no relativity.", "search": "The learned potential OrbMol-v2 searched each molecule's shapes, conformers and spins. It sought the path from random guesses with the bonds half made, and by drawing the free molecules together, and followed each saddle down on both sides. Isomers of one complex are taken to interconvert freely.", "structures": "The lowest few forms of each molecule and the lowest path's saddles were relaxed in ωB97X-D3(BJ), in def2-TZVP with def2-SVP on C and H. So were that path's intermediates, and the reactants' complex and the deepest one where the potential binds them by over 34 kJ/mol, in one whole spin. That functional also gave the harmonic vibrations (by finite differences), the dipoles, the Mayer bond orders and the Hirshfeld charges, whose free atoms are spherical, spin-restricted Hartree–Fock ones.", "energies": "Single points on those structures in def2-TZVPD, with no counterpoise correction. ωB97M-V is the main method, and each molecule has the spin that is lowest in it. Open shells are unrestricted, and so is a singlet saddle, pair's complex or molecule with a partly filled d shell, where ωB97X-D3(BJ) finds that lower. Those states were tested for stability only in that functional, from which the others start. The d⁰ molecules of Cr, Ru and Os were tested too, unless a doubt says otherwise, but are taken as open shells only where all four functionals prefer that by 8 kJ/mol or more, since exact exchange favours it. Other singlet molecules are restricted and untested. r²SCAN has no exact exchange, and usually puts barriers too low. Spin–orbit coupling is left out, but for the levels of free O, OH and halogen atoms, which are from separate first-order PBE0 runs in our DFT code.", "thermal_terms": "Ideal gases at 1 bar, of rigid rotors with unscaled harmonic vibrations, each in one conformer. The entropy of modes under about 100 cm⁻¹ is damped by Grimme's formula. All the methods share these terms.", "rates": "Transition-state theory from the free reactants over each saddle, with Eckart's tunnelling. That is in series with their meeting, as hard spheres 5 Å across, and with the products' parting, by detailed balance with such a meeting (or for a single product, with its falling apart at kT/h). They're forward rates, in the limit of high pressure, with any complex in a steady state. An error of 10 kJ/mol changes one eightfold at 300 °C. The shared entropies' error can be tenfold too, and isn't in the spread."}, "known_errors": ["Against measurements on small molecules, ωB97M-V missed three of our five marks. Its reaction enthalpies are off by 7 kJ/mol on average (8%) in 27 cases with no transition metal, which passed, and by 20 (24%) in 14 with one, which missed. Its 16 rates of abstraction are off threefold on average, which passed. Its 12 other rates are off twentyfold, and their changes between like cases by 106%, which missed. The worst are its only two of transition metals: Ti(NMe2)4 with NH3 is ten million times too slow, for no known reason, and Fe(CO)4 with H2, which changes spin, 20,000 times too fast. Its 20 activation energies are off by 7 kJ/mol (42%), which missed. In that order CCSD(T), which lacks that Ti case, is off by 6%, 16%, elevenfold, eightfold and 21%. Four more cases have no calculated rate. Nearly all the rates are of silanes and germanes, and none is of Mo, W, Ru, Rh or Ir, nor of an exchange between centres, a silylation, an addition to an oxo or a transfer of O.", "In 47 random cases with a rate, most of them small, a separate search from other random starts gave one over ten times higher in 1 (2%), by 300,000 times, and over ten times lower in 2.", "DFT refines only the potential's lowest saddle for a stage, unless that fails. "], "molecules": {"Nb(N(CH3)2)5": {"spin": "singlet", "reacting_bonds": ["Nb–N 2.03 Å, order 0.93"], "charges_e": ["Nb +0.85"], "dipole_D": 0.55, "symmetry_number": 2}, "CH3CH(CH3)OH": {"spin": "singlet", "reacting_bonds": ["H–O 0.96 Å, order 0.98"], "dipole_D": 1.7, "symmetry_number": 1}, "Nb(CH3CH(CH3)O)(N(CH3)2)4": {"spin": "singlet", "reacting_bonds": ["Nb–O 1.94 Å, order 0.89"], "charges_e": ["Nb +0.88"], "dipole_D": 1.03, "symmetry_number": 1}, "HN(CH3)2": {"spin": "singlet", "reacting_bonds": ["H–N 1.01 Å, order 0.98"], "dipole_D": 1.07, "symmetry_number": 1}}, "reaction_enthalpy_at_298_K_kJ_mol": {"ωB97M-V": -62.2, "PW6B95-D3(BJ)": -56.8, "PBE0-D3(BJ)": -58.4, "r²SCAN-D4": -60.8, "range": "5.4 kJ/mol, 9% of their mean size", "signs": "agree"}, "of_which_zero_point_kJ_mol": 1.0, "reaction_entropy_at_298_K_J_mol_K": 5.6, "ωB97M-V_reaction_free_energy_at_1_bar_kJ_mol": {"100 °C": -63.3, "200 °C": -62.3, "300 °C": -61.0, "400 °C": -59.5}, "paths": [{"whole_spin": "singlet", "tries": 224, "path": "The lowest found. A lower one may exist.", "stages": [{"saddle_between": "the reactants' complex and the products' complex, by descents on the potential, whose saddle is like this one", "imaginary_mode_cm-1": "526i", "enthalpy_over_the_free_reactants_at_298_K_kJ_mol": {"ωB97M-V": -21.4, "PW6B95-D3(BJ)": -16.8, "PBE0-D3(BJ)": -14.0, "r²SCAN-D4": -22.8, "range": "8.8 kJ/mol, 47% of their mean size", "signs": "agree"}, "of_which_zero_point_kJ_mol": 1.7, "entropy_at_298_K_J_mol_K": -215.2, "parting": ["Nb–N 2.24 Å, order 0.55", "H–O 1.09 Å, order 0.63"], "forming": ["Nb–O 2.29 Å, order 0.42", "H–N 1.46 Å, order 0.26"], "charge_on_the_first_reactants_atoms_e": -0.01, "structure_Å": "Nb 0.00 0.00 0.00; C -1.89 -1.64 -2.01; H -2.70 -1.18 -1.43; H -2.08 -2.73 -2.03; H -1.97 -1.29 -3.06; N -0.60 -1.33 -1.44; C 0.44 -2.06 -2.15; H 1.44 -1.79 -1.79; H 0.31 -3.16 -2.04; H 0.41 -1.85 -3.24; C 2.77 -0.77 0.93; H 3.10 -0.96 1.96; H 3.45 -1.31 0.25; H 2.88 0.31 0.73; N 1.40 -1.19 0.73; C 1.21 -2.59 1.06; H 1.93 -3.22 0.51; H 1.35 -2.77 2.14; H 0.20 -2.92 0.79; C -2.23 -2.08 1.17; H -1.90 -2.63 0.28; H -3.34 -2.18 1.23; H -1.82 -2.59 2.06; N -1.82 -0.68 1.12; C -2.21 -0.04 2.36; H -1.65 -0.42 3.23; H -2.05 1.05 2.30; H -3.29 -0.20 2.58; C 0.68 1.13 -2.80; H 0.35 2.13 -3.15; H -0.10 0.41 -3.05; H 1.59 0.87 -3.37; N 0.95 1.13 -1.37; C 1.94 2.17 -1.08; H 2.17 2.20 -0.01; H 2.87 1.97 -1.64; H 1.58 3.17 -1.38; C 0.79 1.13 2.77; H 0.04 1.44 3.53; H 1.72 1.69 2.99; H 0.98 0.06 2.91; N 0.33 1.40 1.42; C -0.07 2.79 1.30; H -0.94 3.02 1.94; H 0.75 3.47 1.60; H -0.34 3.02 0.26; C -4.14 1.43 -1.40; H -4.48 1.97 -0.51; H -4.70 1.81 -2.28; H -4.40 0.36 -1.27; C -2.64 1.62 -1.60; H -2.32 1.04 -2.49; C -2.27 3.08 -1.80; H -1.18 3.19 -1.89; H -2.61 3.68 -0.94; H -2.74 3.48 -2.71; O -1.95 1.13 -0.46; H -2.30 0.27 0.12"}], "lowest_complexes_found": [{"what": "the products' complex", "enthalpy_over_the_free_reactants_at_298_K_kJ_mol": {"ωB97M-V": -109.0, "PW6B95-D3(BJ)": -102.2, "PBE0-D3(BJ)": -94.3, "r²SCAN-D4": -101.4, "range": "14.7 kJ/mol, 14% of their mean size", "signs": "agree"}, "entropy_at_298_K_J_mol_K": -207.5, "parting": ["Nb–N 2.49 Å, order 0.30", "H–O 2.19 Å, order 0.00"], "forming": ["Nb–O 1.98 Å, order 0.83", "H–N 1.02 Å, order 0.92"], "charge_on_the_first_reactants_atoms_e": 0.11}, {"what": "the reactants' complex", "enthalpy_over_the_free_reactants_at_298_K_kJ_mol": {"ωB97M-V": -30.8, "PW6B95-D3(BJ)": -29.1, "PBE0-D3(BJ)": -20.1, "r²SCAN-D4": -27.1, "range": "10.7 kJ/mol, 40% of their mean size", "signs": "agree"}, "entropy_at_298_K_J_mol_K": -189.9, "parting": ["Nb–N 2.06 Å, order 0.80", "H–O 0.96 Å, order 0.93"], "forming": ["Nb–O 2.50 Å, order 0.21", "H–N 2.55 Å, order 0.00"], "charge_on_the_first_reactants_atoms_e": -0.16}]}], "rates": {"°C": [100, 200, 300, 400], "log10_rate_constant_cm3_per_molecule_and_s": {"ωB97M-V": [-14.7, -15.2, -15.4, -15.6], "PW6B95-D3(BJ)": [-15.3, -15.7, -15.9, -16.0], "PBE0-D3(BJ)": [-15.7, -16.0, -16.1, -16.2], "r²SCAN-D4": [-14.5, -15.0, -15.3, -15.5], "range": [1.2, 1.0, 0.8, 0.7]}, "ωB97M-V_log10_chance_per_collision": [-5.2, -5.7, -6.0, -6.2], "ωB97M-V_limited_at_300_°C_by": "a saddle", "ωB97M-V_tunnelling_factor_at_the_highest_saddle": [1.0, 1.0, 1.0, 1.0]}, "doubts": ["Some of these results are doubtful; see the notes after them."], "notes_on_the_results": {"doubts": ["Its highest saddle lies below the free reactants in electronic energy, where transition-state theory overstates the rate. No barrier was sought on the way into the complex before it."]}, "run_times": ["search over shapes, conformers and spins, with the learned potential OrbMol-v2, 2 runs (46 to 48 atoms): 304 to 344 s each on 16 vCPUs (AMD EPYC, Intel Xeon).", "ωB97X-D3(BJ) relaxations and vibrations, and single points in four functionals, in PySCF, 2 runs (46 to 48 atoms): 6,628 to 12,181 s each on 32 vCPUs (AMD EPYC).", "search over shapes, conformers and spins, with the learned potential OrbMol-v2, 2 runs (10 to 12 atoms): 19 to 25 s each on 4 vCPUs (AMD EPYC).", "ωB97X-D3(BJ) relaxations and vibrations, and single points in four functionals, in PySCF, 2 runs (10 to 12 atoms): 95 to 201 s each on 4 vCPUs (AMD EPYC).", "search for a reaction's path, with the learned potential OrbMol-v2 (58 atoms): 5,622 s on 16 vCPUs (AMD EPYC).", "ωB97X-D3(BJ) saddle search and vibrations, and single points in four functionals, in PySCF (58 atoms): 21,194 s on 32 vCPUs (AMD EPYC).", "ωB97X-D3(BJ) relaxation of a complex, its vibrations, and single points in four functionals, in PySCF, 2 runs (58 atoms): 21,105 to 28,227 s each on 32 vCPUs (AMD EPYC).", "search for a reaction's path, with the learned potential OrbMol-v2 (58 atoms): 4,241 s on 32 vCPUs (AMD EPYC)."]}